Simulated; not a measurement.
{"formula": "La3YZr4O14", "space_group": "R-3m", "property": "effective masses", "method": {"name": "r²SCAN without spin–orbit coupling or phonons, as the bare bands' conductivity masses, averaged over each edge's carriers at 300 K", "program": "The DFT code and BoltzTraP2 26.3.1", "known_error": "In our tests against HSE06 with spin–orbit coupling, r²SCAN's mean masses were 8% off for the electrons of 12 semiconductors and 13% off for the holes of nine, which were mostly too light."}, "notes": ["A carrier's mass is the harmonic mean over directions.", "The distance to the next band is the least at one k-point, among the states within 0.1 eV of the edge.", "Spin–orbit coupling splits a degenerate valence top, and can make the holes' density-of-states mass lighter.", "The remaining notes are on the crystal's structure and ground state.", "The gap in r²SCAN is typically 20 to 30% too narrow, by our tests."], "structure": {"cell": {"a": 7.594, "c": 18.588}, "sites": [["La", "9d", 0.5, 0, 0.5], ["Y", "3a", 0, 0, 0], ["Zr", "3b", 0, 0, 0.5], ["Zr", "9e", 0.5, 0, 0], ["O", "6c", 0, 0, 0.119], ["O", "18h", 0.1389, 0.8611, 0.4445], ["O", "18h", 0.1402, 0.8598, 0.6933]], "relaxed_in": "r²SCAN", "starting_structure": "a guess, made by putting other elements into another crystal's structure, and relaxing or resizing it with learned potentials"}, "values": {"electron_mass_mₑ": 1.0, "electron_masses_by_direction_mₑ": {"in the ab plane": 0.97, "along c": 1.2}, "electron_density_of_states_mass_mₑ": 0.96, "effective_density_of_conduction_states_at_300_K_per_cm3": 2.3e+19, "conduction_bottom_at": "Γ", "distance_to_the_next_conduction_band_eV": 0.73, "hole_mass_mₑ": 1.9, "hole_masses_by_direction_mₑ": {"in the ab plane": 1.7, "along c": 2.3}, "hole_density_of_states_mass_mₑ": 5.3, "effective_density_of_valence_states_at_300_K_per_cm3": 3.1e+20, "valence_top_at": "Γ", "distance_to_the_next_valence_band_eV": 0.0}, "ground_state": {"method": "r²SCAN", "program": "dft", "energy_above_hull_meV_per_atom": 16, "magnetic_order": "none"}, "notes_on_the_results": {"notes": ["Two bands meet at the valence top, to within 5 meV."]}, "run_times": {"this_property": ["r²SCAN single point with band energies, 5 runs (22 atoms, 3×3×3 k-mesh): from 8 s (bands at 32 k-points) to 1.7 min (bands at 320 k-points) on 16 vCPUs (AMD EPYC), summing to 2.9 min.", "r²SCAN single point with band energies (22 atoms, 3×3×3 k-mesh, bands at 23 k-points): 17 s on 4 vCPUs (AMD EPYC).", "BoltzTraP2, band interpolation and Boltzmann transport (22 atoms, 8 bands, 468 irreducible k-points): 17 s on 4 vCPUs (AMD EPYC).", "Together these used 48 vCPU-minutes."]}}